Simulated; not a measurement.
{"formula": "Ba7Zr(BO3)6", "space_group": "R-3", "property": "band gap", "method": {"name": "HSE06, without phonons or spin–orbit coupling, but for the values that name the coupling", "program": "dft"}, "notes": ["HSE06's band edges were sought on its k-mesh, at points where the ground state's bands lie at or near their edges, and where its own levels pointed to a narrower gap. So a place that symmetry doesn't fix is usually taken from those bands, and is only rough.", "Coordinates of k are in the reciprocal axes of the conventional cell."], "values": {"band_gap_eV": 5.74, "gap_type": "indirect", "valence_top_at": "near k = (0.13, 0.5, 0.16)", "conduction_bottom_at": "Γ", "least_direct_gap_eV": 5.8, "least_direct_gap_at": "Γ", "band_gap_with_spin_orbit_eV": 5.74}, "structure": {"cell": {"a": 13.146, "c": 9.697}, "sites": [["Ba", "3a", 0, 0, 0], ["Ba", "18f", 0.0396, 0.4667, 0.309], ["Zr", "3b", 0, 0, 0.5], ["B", "18f", 0.0583, 0.1952, 0.248], ["O", "18f", -0.0032, 0.7459, 0.7961], ["O", "18f", 0.0382, 0.1495, 0.3839], ["O", "18f", 0.0443, 0.8656, 0.1677]], "relaxed_in": "r²SCAN", "starting_structure": "a guess, made by putting other elements into another crystal's structure, and relaxing or resizing it with learned potentials"}, "ground_state": {"method": "r²SCAN", "program": "dft", "energy_above_hull_meV_per_atom": 0, "band_gap_eV": 4.57, "magnetic_order": "none"}, "notes_on_the_results": {"notes": ["Spin–orbit coupling doesn't change the gap in r²SCAN on this structure, and so is taken not to change HSE06's."], "on_the_method": {"known_error": "In our tests on crystals other than halides to which it gave 4 to 6 eV, HSE06 missed 14 measured band gaps by 0.4 eV on average, nearly always too narrow, and 28 edges of absorption by as much, either way."}}, "run_times": {"this_property": ["HSE06 single point with band energies (32 atoms, 3×3×3 k-mesh, bands at 4 k-points): 60 s on 16 vCPUs (AMD EPYC).", "r²SCAN+SOC single point with band energies (32 atoms, 3×3×3 k-mesh, with a search for the band edges over many further k-points): 25 s on 16 vCPUs (AMD EPYC).", "Together these used 23 vCPU-minutes.", "Of these, the runs added for a study of the band edges with spin–orbit coupling (methods run: r²SCAN+SOC) used 6.7 vCPU-minutes.", "A calculation may also rest on runs that weren't added for it."]}}